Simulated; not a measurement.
{"material": "I-4 BAsO₄(100) on Fm-3m LaAs(100)", "family": "junctions of semiconductors and insulators", "design": {"substrate": "LaAs", "film": "BAsO4", "fit": 1}, "method": "Our DFT code. r²SCAN+rVV10 with PAW at 480 eV and a dipole correction, on two stoichiometric slabs that meet at one interface, in vacuum. A metal's slab is about 12 Å thick, and another's about 18 to 22 Å, or less in the densest crystals. The learned potential PET-MAD, with D3, thins the strained film, relaxes each slab's far face, and searches the placings of a few stored endings. It moves a magnetic metal, and some other magnets, only as a whole, and those thin as a usual metal does. For up to three pairs of endings, DFT then relaxes up to 6 Å on each side of the interface, with the rest of the film rigid, and the same atoms of each slab alone. The values are those of the pair with the highest work of separation less the cost of its two cuts, which is the potential's less what the bare slabs gain in DFT. Band edges are the unstrained bulk crystals' in HSE06, plus spin–orbit shifts from r²SCAN in VASP where an element is as heavy as Cu (in a magnet, only with Se, Br, Te or I). They are lined up by the atoms' potentials in each slab's middle, and followed to the interface along any field there. Where a metal's carriers enter r²SCAN's own bands, they are read just behind the relaxed atoms. The crystals were relaxed once beforehand in VASP's r²SCAN+rVV10, and PET-MAD ranked their faces.", "check_against_measurements": {"summary": "The valence offsets were compared with published measurements on 103 pairs, whatever face was measured, and the conduction offsets on 40, many of them derived from measured gaps. They were 0.91 and 0.93 eV off (root mean square). Half of the valence offsets were within 0.38 eV, but 19 missed by over 1 eV, and the worst by 3.9 eV. Sorted afterwards, those with a face that is said to be made neutral by a partly filled plane, or with a warning of a field, did no better than predicting no change, and those with a gap of over 6 eV were about 1.2 eV off. The work and the dipole are unchecked. About a fifth of the library was added after this comparison: most of its magnets, ordered alloys and semimetals, every crystal of over 24 atoms, and those with Pr, Nd or a noble gas.", "properties": {"valence offset": {"bar": "missed, with a mean error in a change of 0.92 eV, against a bar of 0.35 and 1.76 for predicting no change", "least_change_taken_as_resolved": "0.95 eV"}, "conduction offset": {"bar": "missed, with a mean error in a change of 0.70 eV, against a bar of 0.35 and 1.42 for predicting no change", "least_change_taken_as_resolved": "0.95 eV"}}}, "known_limit": "Our DFT code often warns that a k-mesh, which is shifted off Γ, lacks the crystal's symmetry. For 107 bulk crystals with that warning, the HSE06 gaps were within 0.1 eV of VASP's. Its effect on the slabs is untested.", "no_result": "LaAs has no gap in HSE06 with spin–orbit coupling.", "run_times": ["r²SCAN+rVV10 potentials and edges of a bulk crystal in our DFT code, 2 runs (2 to 6 atoms): 5 s each on 16 vCPUs (AMD EPYC).", "HSE06 band edges of a bulk crystal in our DFT code, 2 runs (2 to 6 atoms): 5 to 12 s each on 16 vCPUs (AMD EPYC, Intel Xeon).", "structure search with the learned potential PET-MAD and D3 (156 atoms): 528 s on 16 vCPUs (AMD EPYC)."]}